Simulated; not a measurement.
{"formula": "Sc6BSe5", "space_group": "C2/m", "property": "orbital make-up of the electronic states", "method": {"name": "r²SCAN, with Löwdin's projections of the states", "program": "our DFT code", "known_error": "In our tests on 61 crystals, our DFT code and VASP agreed within 0.05 eV on a centre and 1 point on a share nine times in ten, but another choice of orbitals often changes a share by 10 to 60% of itself, and typically moves a centre by 0.1 eV, or by 0.3 for an early metal's d and 0.7 for a metal's p."}, "notes": ["Our DFT code projects the states on free atoms' orbitals, made orthogonal by Löwdin's method, and our own script averages over energy, so counts and shares are approximate.", "A shell's centre is the mean energy of the middle 80% of its filled states, over all its element's atoms, and its marks are the means around their 10% and 90% points. Its count includes its share of the bonds, so a formally empty shell has one too.", "Energies are from the Fermi level, and states are counted down to −17 eV. A shell may have gaps between its marks, so its centre is a mean and needn't be a level. Weight in a distant band can pull a mark far out, and the centre too.", "Densities of states are of both spins, and are converged to about 5%, except beside narrow peaks and in dips. Those at the Fermi level are averaged over about 0.1 eV, so beside a steep edge they take in its tail.", "The rest of the states lies in shells that aren't named, such as most elements' outer s, or in no orbital, as between the atoms. Most metals' empty p shells aren't projected on, so their neighbours' counts and shares take in part of that weight.", "The d shell of Sc is wide enough to take in part of the neighbours' states, so its weight in the filled states and at the Fermi level can be too high.", "These states are calculated without spin–orbit coupling, which would split Se 4p."], "values": {"filled_shells": {"Sc 3d": {"electrons_per_atom": 1.8, "centre_eV": -3.1, "lower_mark_eV": null, "upper_mark_eV": -0.3}, "B 2p": {"electrons_per_atom": 2.8, "centre_eV": -1.86, "lower_mark_eV": -3.3, "upper_mark_eV": -1.7}, "Se 4p": {"electrons_per_atom": 4.8, "centre_eV": -4.8, "lower_mark_eV": -6.2, "upper_mark_eV": -3.5}}, "states_at_the_fermi_level_per_eV_per_atom": 0.49, "mean_states_per_eV_per_atom_in_ranges_from_the_fermi_level": {"−1.5 to 0 eV": 0.17, "−0.3 to 0 eV": 0.4, "0 to 0.3 eV": 0.54, "0 to 1.5 eV": 0.75}, "shares_at_the_fermi_level_percent": {"Sc 3d": 90, "Se 4p": 5, "B 2p": 1, "the rest": 5}, "states_at_the_fermi_level_per_eV_per_atom_of_its_element": {"Sc 3d": 0.88, "B 2p": 0.06, "Se 4p": 0.054}}, "structure": {"cell": {"a": 6.621, "b": 11.439, "c": 6.603, "beta": 109.48}, "sites": [["Sc", "4i", 0.2186, 0, 0.7725], ["Sc", "8j", 0.2223, 0.1478, 0.2246], ["B", "2a", 0, 0, 0], ["Se", "2d", 0, 0.5, 0.5], ["Se", "4g", 0, 0.3343, 0], ["Se", "4h", 0, 0.1736, 0.5]], "relaxed_in": "r²SCAN", "starting_structure": "a guess, made by putting other elements into another crystal's structure, and relaxing or resizing it with learned potentials"}, "ground_state": {"method": "r²SCAN", "program": "our DFT code", "energy_above_hull_meV_per_atom": 0, "magnetic_order": "none"}, "notes_on_the_results": {"notes": ["Part of Sc 3d lies far down, among the s bands, which pull its lower mark down to −8.1 eV, so that isn't given as a value.", "Within 1.5 eV of the Fermi level the density of states, per eV and atom and averaged over about 0.1 eV, is highest (1.49) at the upper end of that range. Within 1.5 eV of the Fermi level it is lowest (0.004) at −1.35 eV."]}, "run_times": {"this_property": ["Our DFT code, r²SCAN single point with density of states (12 atoms, 294 k-points, 1,584-point k-mesh for the density of states): 54 s on 16 vCPUs (AMD EPYC)."]}}